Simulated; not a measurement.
{"title": "Ordered monolayers of R–PO(OH)₂ (R = octadecyl) on bare Co(0001)", "method": "Plane-wave PAW DFT in VASP 6.6.1, at 0 K with no vibrations. rev-vdW-DF2 relaxed the structures, and r²SCAN+rVV10, optB88-vdW and BEEF-vdW are single points on those. The three vdW-DFs use VASP's recommended PAW datasets at 500 eV, and r²SCAN+rVV10 harder ones at 600 eV. The single points have real-space projectors, a dipole correction and on a metal a finer mesh of k-points than the relaxations. Smearing is Gaussian, of 0.15 eV on a metal and otherwise 0.03, and energies are extrapolated to none. At each density, rigid molecules with extended chains were packed from random starts, the learned potential PET-MAD-S with D3 relaxed and varied the best of those, and DFT relaxed the lowest few. The free molecule is the lowest of up to four conformers, with its chain extended. The face is a ferromagnet, with collinear spins.", "known_errors": "This kind of calculation missed our marks against measured monolayers, each of which was compared at its measured density, or else at the one with the lowest energy per molecule. For 33 layers the change of work function was off by 0.5 to 0.6 eV (69 to 87%, by the functional), mostly too negative, which is about as poor as guessing one value. Only 8 of those were measured from a clean face, and there rev-vdW-DF2 was off by 0.4 eV (56%). The tilts of 22 were off by 23° (109%), mostly too large. The thicknesses of 13 were off by 18%, and the densities of 18 by 19%, both mostly too small. The energies are unchecked. A second, harder search of 55 random layers found a packing over 0.1 eV lower for 3 of them, by up to 0.3 eV (16%). It moved their changes of work function, which depend strongly on the packing, by about 0.14 eV (12%) on average, and by up to 1.6 eV. Finer k-points moved 16 layers' energies by at most 0.02 eV (0.3% on average). The layer is a perfect crystal with at most three molecules in its cell, on a flat face. So small a cell can space the heads unevenly, which overstates a layer's crowding. A real layer has disordered chains, domains and pinholes, and may rebuild the face, as thiolates do on Cu, Ag and Au by binding adatoms. The search started from the stated form of the head, with acidic protons free to move, so another form may be lower. No barrier to forming the layer, or to its falling apart, was calculated. The energies leave out the entropy that a gas loses on binding, and any solvent, so they don't by themselves say which density forms. ", "face": {"name": "bare Co(0001)", "made": "The slab was cut from the bulk crystal, with 4 atomic layers. The lowest 2 are held at the bulk's places. It keeps the lattice constants of r²SCAN+rVV10, and was relaxed again in each layer's own cell."}, "molecule": {"formula": "C₁₈H₃₉O₃P", "smiles": "OP(=O)(O)CCCCCCCCCCCCCCCCCC", "R": "octadecyl"}, "equation": "R–PO(OH)₂ → RPO₃* + H₂", "notation": "* marks what is on the face, and a negative energy is downhill from the clean face and the gas. A tilt is from the face's normal, and the thickness runs from the clean face's highest atom to each molecule's highest, both other than H, and is averaged over the cell's molecules. The change of work function is that of the vacuum level over the face, against that under the slab. The change of moment is the whole cell's spin less the clean slab's, and is uncertain by about 0.2 μB, a third of a thiolate's.", "layers": [{"molecules_per_nm²": 4.76, "area_per_molecule_Å²": 21.0, "molecules_in_the_cell": 1, "k_points": "10×10, and 7×7 in r²SCAN+rVV10", "energy_of_the_equation_per_molecule_eV": {"rev-vdW-DF2": -2.85, "r²SCAN+rVV10": -3.4, "optB88-vdW": -3.65, "BEEF-vdW": -1.97}, "energy_per_area_in_rev-vdW-DF2_eV_per_nm²": -13.6, "change_of_work_function_eV": {"rev-vdW-DF2": -1.86, "r²SCAN+rVV10": -1.88, "optB88-vdW": -1.76, "BEEF-vdW": -1.59}, "change_of_moment_per_molecule_μB": {"rev-vdW-DF2": 0.7, "r²SCAN+rVV10": 0.9, "optB88-vdW": 0.6, "BEEF-vdW": 0.7}, "work_function_of_the_clean_slab_eV": {"rev-vdW-DF2": 5.24, "r²SCAN+rVV10": 5.11, "optB88-vdW": 5.23, "BEEF-vdW": 5.13}, "tilt_of_each_tail_degrees": [36], "thickness_Å": 21.4, "gauche_bonds_within_the_cell's_tails": 0, "each_molecule's_bonds_to_the_face_Å": ["O–Co 2.02, O–Co 2.05, O–Co 2.08, O–Co 2.13, O–Co 2.15, O–Co 2.18"], "packings_relaxed_with_the_potential": 80, "DFT's_other_packings_above_it_eV_per_molecule": [0.07, 0.12]}, {"molecules_per_nm²": 3.81, "area_per_molecule_Å²": 26.3, "molecules_in_the_cell": 1, "k_points": "7×10, and 5×7 in r²SCAN+rVV10", "energy_of_the_equation_per_molecule_eV": {"rev-vdW-DF2": -2.32, "r²SCAN+rVV10": -2.39, "optB88-vdW": -3.04, "BEEF-vdW": -1.68}, "energy_per_area_in_rev-vdW-DF2_eV_per_nm²": -8.8, "change_of_work_function_eV": {"rev-vdW-DF2": -0.83, "r²SCAN+rVV10": -0.8, "optB88-vdW": -0.77, "BEEF-vdW": -0.58}, "change_of_moment_per_molecule_μB": {"rev-vdW-DF2": 0.2, "r²SCAN+rVV10": 0.7, "optB88-vdW": 0.1, "BEEF-vdW": 0.3}, "work_function_of_the_clean_slab_eV": {"rev-vdW-DF2": 5.23, "r²SCAN+rVV10": 5.12, "optB88-vdW": 5.23, "BEEF-vdW": 5.14}, "tilt_of_each_tail_degrees": [46], "thickness_Å": 19.0, "gauche_bonds_within_the_cell's_tails": 0, "each_molecule's_bonds_to_the_face_Å": ["O–Co 1.90, O–Co 1.91, O–Co 1.93"], "packings_relaxed_with_the_potential": 80, "DFT's_other_packings_above_it_eV_per_molecule": [0.0, 0.04]}, {"molecules_per_nm²": 3.17, "area_per_molecule_Å²": 31.5, "molecules_in_the_cell": 1, "k_points": "7×9, and 5×6 in r²SCAN+rVV10", "energy_of_the_equation_per_molecule_eV": {"rev-vdW-DF2": -2.65, "r²SCAN+rVV10": -2.98, "optB88-vdW": -3.37, "BEEF-vdW": -1.65}, "energy_per_area_in_rev-vdW-DF2_eV_per_nm²": -8.4, "change_of_work_function_eV": {"rev-vdW-DF2": -1.44, "r²SCAN+rVV10": -1.52, "optB88-vdW": -1.37, "BEEF-vdW": -1.25}, "change_of_moment_per_molecule_μB": {"rev-vdW-DF2": 0.3, "r²SCAN+rVV10": 0.9, "optB88-vdW": 0.2, "BEEF-vdW": 0.4}, "work_function_of_the_clean_slab_eV": {"rev-vdW-DF2": 5.23, "r²SCAN+rVV10": 5.13, "optB88-vdW": 5.23, "BEEF-vdW": 5.14}, "tilt_of_each_tail_degrees": [59], "thickness_Å": 15.1, "gauche_bonds_within_the_cell's_tails": 0, "each_molecule's_bonds_to_the_face_Å": ["O–Co 2.07, O–Co 2.07, O–Co 2.08, O–Co 2.17, O–Co 2.19, O–Co 2.32"], "packings_relaxed_with_the_potential": 80, "DFT's_other_packings_above_it_eV_per_molecule": [0.09, 0.2]}], "between_the_densities": {"molecules_per_nm²_with_the_lowest_energy_per_molecule": {"rev-vdW-DF2": 4.76, "r²SCAN+rVV10": 4.76, "optB88-vdW": 4.76, "BEEF-vdW": 4.76}, "one_density_is_within_0.05_eV_of_the_lowest_in_every_method": true, "energy_of_each_added_molecule_eV": {"from 3.17 to 3.81 per nm²": {"rev-vdW-DF2": -0.7, "r²SCAN+rVV10": 0.6, "optB88-vdW": -1.4, "BEEF-vdW": -1.8}, "from 3.81 to 4.76 per nm²": {"rev-vdW-DF2": -5.0, "r²SCAN+rVV10": -7.5, "optB88-vdW": -6.1, "BEEF-vdW": -3.1}}, "note": "An added molecule's energy is a small difference between two layers, which magnifies their errors several times."}, "structure_of_one_layer": {"molecules_per_nm²": 4.76, "cell_Å": [[2.463, 4.267, 0.0], [-4.927, 0.0, 0.0], [0.0, 0.0, 54.0]], "atoms_Å": ["Co -2.46 1.42 1.00 held", "Co -1.23 0.71 3.00 held", "Co -2.43 1.44 5.03", "Co -1.22 0.72 7.53", "Co 0.00 1.42 1.00 held", "Co -3.69 0.71 3.00 held", "Co -0.00 1.39 5.04", "Co -3.58 0.73 6.90", "Co -1.23 3.56 1.00 held", "Co 0.00 2.84 3.00 held", "Co -1.23 3.56 4.99", "Co -0.04 2.75 6.92", "Co 1.23 3.56 1.00 held", "Co -2.46 2.84 3.00 held", "Co 1.20 3.57 5.03", "Co -2.52 2.93 6.90", "O -0.50 2.27 8.88", "P -1.23 3.57 9.33", "O -2.70 3.58 8.80", "O -0.46 4.84 8.84", "C -1.34 3.67 11.12", "C -2.24 2.60 11.75", "C -2.66 2.98 13.17", "C -3.60 1.98 13.84", "C -4.06 2.44 15.23", "C -5.02 1.46 15.91", "C -5.49 1.94 17.28", "C -6.45 0.97 17.97", "C -6.93 1.46 19.33", "C -7.89 0.49 20.02", "C -8.37 0.98 21.38", "C -9.33 0.01 22.08", "C -9.81 0.50 23.44", "C -10.76 -0.47 24.14", "C -11.22 0.03 25.51", "C -12.16 -0.93 26.23", "C -12.61 -0.43 27.61", "C -13.52 -1.41 28.34", "H -1.76 4.67 11.31", "H -0.32 3.65 11.54", "H -3.14 2.46 11.12", "H -1.72 1.62 11.75", "H -1.76 3.12 13.80", "H -3.15 3.97 13.14", "H -3.11 1.00 13.92", "H -4.49 1.83 13.20", "H -3.18 2.60 15.88", "H -4.55 3.43 15.14", "H -4.52 0.48 16.02", "H -5.89 1.29 15.26", "H -5.99 2.93 17.17", "H -4.62 2.12 17.93", "H -7.32 0.78 17.31", "H -5.95 -0.01 18.08", "H -7.43 2.44 19.21", "H -6.06 1.64 19.99", "H -7.39 -0.50 20.14", "H -8.76 0.30 19.36", "H -8.87 1.96 21.26", "H -7.50 1.16 22.04", "H -8.83 -0.97 22.20", "H -10.20 -0.18 21.42", "H -10.31 1.48 23.32", "H -8.93 0.69 24.09", "H -10.26 -1.45 24.26", "H -11.64 -0.65 23.50", "H -10.34 0.23 26.15", "H -11.72 1.01 25.39", "H -11.66 -1.91 26.34", "H -13.05 -1.12 25.60", "H -11.71 -0.23 28.22", "H -13.12 0.54 27.49", "H -13.84 -1.02 29.31", "H -14.43 -1.62 27.75", "H -13.01 -2.37 28.51"]}, "run_times": ["rev-vdW-DF2 relaxation of a molecule in VASP, with the learned potential PET-MAD-S choosing the steps, 3 runs (61 atoms): 573 to 789 s each on 32 vCPUs (AMD EPYC).", "single points of a molecule in VASP, in rev-vdW-DF2, optB88-vdW, BEEF-vdW (61 atoms): 480 s on 32 vCPUs (AMD EPYC).", "single points of a molecule in VASP, in r²SCAN+rVV10 (61 atoms): 666 s on 32 vCPUs (Intel Xeon).", "rev-vdW-DF2 relaxation of a molecule in VASP, with the learned potential PET-MAD-S choosing the steps (2 atoms): 160 s on 8 vCPUs (AMD EPYC).", "single points of a molecule in VASP, in rev-vdW-DF2, optB88-vdW, BEEF-vdW (2 atoms): 206 s on 8 vCPUs (AMD EPYC).", "single points of a molecule in VASP, in r²SCAN+rVV10 (2 atoms): 183 s on 8 vCPUs (AMD EPYC).", "search over packings with the learned potential PET-MAD-S and D3, 3 runs (75 to 83 atoms): 362 to 582 s each on 16 vCPUs (AMD EPYC).", "rev-vdW-DF2 relaxation in VASP, with the learned potential PET-MAD-S choosing the steps, 11 runs (75 to 83 atoms): 5,613 to 37,698 s each on 32 vCPUs (AMD EPYC, Intel Xeon).", "rev-vdW-DF2 relaxation in VASP, with the learned potential PET-MAD-S choosing the steps, 6 runs (16 to 24 atoms): 2,297 to 5,169 s each on 16 vCPUs (AMD EPYC, Intel Xeon).", "single points in VASP, in rev-vdW-DF2, optB88-vdW, BEEF-vdW, with spin, 6 runs (16 to 83 atoms): 3,338 to 9,923 s each on 32 vCPUs (AMD EPYC, Intel Xeon).", "single points in VASP, in r²SCAN+rVV10, with spin, 6 runs (16 to 83 atoms): 7,790 to 19,836 s each on 32 vCPUs (AMD EPYC)."]}